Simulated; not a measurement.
{"series": "Diffusion of Cl along interfaces of Mo (bcc)", "what_changes": "the liner or cap", "about": "These values are gathered from the members' own records, and the series may have further members that aren't given here. A pair of members is compared in the methods that have both. The methods disagree on it if two put it in opposite orders, each by more than any stated margin, and it's otherwise too close to tell if one is within that margin. Signs are counted likewise. A percentage is null where the mean size is within the margin. Agreement between methods doesn't show that they're right.", "quantities": [{"quantity": "activation energy in the easiest direction, in eV", "methods_and_checks": [{"for": ["coincidence interface of Mo(001) with TiN(001)", "coincidence interface of Mo(110) with N-terminated TiN(111)", "coincidence interface of Mo(110) with N-terminated WC-type TaN(0001)", "coincidence interface of Mo(110) with N-terminated wurtzite AlN(000-1)", "coincidence interface of Mo(110) with Ru(0001)", "coincidence interface of Mo(110) with Si-terminated 3C-SiC(111)", "coincidence interface of Mo(110) with Ta-terminated WC-type TaN(0001)", "coincidence interface of Mo(110) with Ti-terminated TiN(111)", "coincidence interface of Mo(110) with TiN(001)", "coincidence interface of Mo(110) with bcc Ta(110)"], "about": "r²SCAN forms and saddles in the DFT code, from a learned potential's search, with the other methods as single points on those structures, scaled to their own lattices. They're at 0 K, with one defect in a small periodic cell. Each activation energy counts from the lowest state in its own cell, so an interface that binds the mover can have a higher one than the crystal and still carry more. H, B, C, N and O were made to travel only as interstitials. Guests weren't tried inside the liner or cap. This sort missed its lab check, of activation energies along wires' interfaces. Differences between liners or caps were off by 0.39 eV, or 128% of their measured size. Real liners and caps are often amorphous, and ours are crystals."}, {"for": ["coincidence interface of Mo(110) with two sheets of graphene"], "about": "r²SCAN+rVV10 forms and saddles in the DFT code, from a learned potential's search, with the other methods as single points on those structures, scaled to their own lattices. They're at 0 K, with one defect in a small periodic cell. Each activation energy counts from the lowest state in its own cell, so an interface that binds the mover can have a higher one than the crystal and still carry more. H, B, C, N and O were made to travel only as interstitials. Guests weren't tried inside the liner or cap. This sort missed its lab check, of activation energies along wires' interfaces. Differences between liners or caps were off by 0.39 eV, or 128% of their measured size. Real liners and caps are often amorphous, and ours are crystals."}], "members": [{"member": "coincidence interface of Mo(001) with TiN(001)", "r²SCAN": 2.58, "PBEsol": 2.5, "RPBE": 2.28}, {"member": "coincidence interface of Mo(110) with N-terminated TiN(111)", "note": "For Cl as an interstitial, or on a site beside an interstitial Mo atom, at the interface: the host can rebuild around it into a structure that is 0.40 eV lower in r²SCAN, at the relaxations' settings. That was set aside, so its forms here are only metastable, and a route through rebuilt ones might have a lower top.", "r²SCAN": 3.19, "PBEsol": 3.11, "RPBE": 2.99}, {"member": "coincidence interface of Mo(110) with N-terminated WC-type TaN(0001)", "r²SCAN": 2.83, "PBEsol": 2.79, "RPBE": 2.54}, {"member": "coincidence interface of Mo(110) with N-terminated wurtzite AlN(000-1)", "note": "For Cl in place of Mo, with one Mo vacancy, at the interface: in this narrow cell it can travel through its periodic image, by a closed row of displaced atoms or by leaving a part of itself behind, which is no lone defect's route. Such forms, and the hops whose proposed paths do so, were set aside. ", "r²SCAN": 1.98, "PBEsol": 2.45, "RPBE": 1.85}, {"member": "coincidence interface of Mo(110) with Ru(0001)", "r²SCAN": 2.95, "PBEsol": 3.03, "RPBE": 2.93}, {"member": "coincidence interface of Mo(110) with Si-terminated 3C-SiC(111)", "r²SCAN": 2.44, "PBEsol": 2.25, "RPBE": 2.28}, {"member": "coincidence interface of Mo(110) with Ta-terminated WC-type TaN(0001)", "r²SCAN": 3.06, "PBEsol": 2.97, "RPBE": 2.82}, {"member": "coincidence interface of Mo(110) with Ti-terminated TiN(111)", "r²SCAN": 2.64, "PBEsol": 2.55, "RPBE": 2.56}, {"member": "coincidence interface of Mo(110) with TiN(001)", "r²SCAN": 1.58, "PBEsol": 1.48, "RPBE": 1.62}, {"member": "coincidence interface of Mo(110) with bcc Ta(110)", "note": "For Cl in place of Mo, with one Mo vacancy, at the interface: the host can rebuild around it into a structure that is 1.32 eV lower in r²SCAN, at the relaxations' settings. That was set aside, so its forms here are only metastable, and a route through rebuilt ones might have a lower top. For Cl as an interstitial, or on a site beside an interstitial Mo atom, at the interface: the host can rebuild around it into a structure that is 1.66 eV lower in r²SCAN, at the relaxations' settings. That was set aside, so its forms here are only metastable, and a route through rebuilt ones might have a lower top. For Cl as an interstitial, or on a site beside an interstitial Mo atom, at the interface: it probably lies lower just beyond the searched zone, so it may not stay at the interface. One added Mo atom has entered the first layer of Ta, so this interface isn't quite sharp, and further mixing wasn't tried.", "r²SCAN": 3.74, "PBEsol": 3.78, "RPBE": 3.69}, {"member": "coincidence interface of Mo(110) with two sheets of graphene", "note": "For Cl on a site, at the interface: in RPBE+D4, the program warns that its dispersion energy in the cell without the defect may not compare with other structures'. For Cl on a site, at the interface: in RPBE+D4, the program warns that its dispersion energy at its lowest form may not compare with other structures'. For Cl in place of Mo, with one Mo vacancy, at the interface: in RPBE+D4, the program warns that its dispersion energy in the cell without the defect may not compare with other structures'. For Cl in place of Mo, with one Mo vacancy, at the interface: in RPBE+D4, the program warns that its dispersion energy at its lowest form may not compare with other structures'. For Cl in place of Mo, with one Mo vacancy, at the interface: in RPBE+D4, the program warns that its dispersion energy at its highest point along [-111] may not compare with other structures'.", "r²SCAN+rVV10": 2.61, "rev-vdW-DF2": 2.49, "RPBE+D4": 2.95}], "agreement": {"margin": 0.05, "all methods": {"on_each_member's_sign": {"agree": 11, "disagree": 0}, "on_each_pair's_order": {"agree": 39, "disagree": 2, "too_close_to_tell": 4}}, "PBEsol against r²SCAN": {"on_each_member's_sign": {"agree": 10, "disagree": 0}, "on_each_pair's_order": {"agree": 41, "disagree": 2, "too_close_to_tell": 2}, "mean_difference": -0.008, "mean_absolute_difference_as_percent_of_the_mean_size": 4.7, "mean_absolute_difference_in_changes_between_members_as_percent_of_their_mean_size": 24.8}, "RPBE against r²SCAN": {"on_each_member's_sign": {"agree": 10, "disagree": 0}, "on_each_pair's_order": {"agree": 42, "disagree": 1, "too_close_to_tell": 2}, "mean_difference": -0.143, "mean_absolute_difference_as_percent_of_the_mean_size": 5.6, "mean_absolute_difference_in_changes_between_members_as_percent_of_their_mean_size": 19.5}}}, {"quantity": "segregation energy of the lowest state, in eV (negative where it's bound)", "methods_and_checks": [{"for": ["coincidence interface of Mo(001) with TiN(001)", "coincidence interface of Mo(110) with N-terminated TiN(111)", "coincidence interface of Mo(110) with N-terminated WC-type TaN(0001)", "coincidence interface of Mo(110) with N-terminated wurtzite AlN(000-1)", "coincidence interface of Mo(110) with Ru(0001)", "coincidence interface of Mo(110) with Si-terminated 3C-SiC(111)", "coincidence interface of Mo(110) with Ta-terminated WC-type TaN(0001)", "coincidence interface of Mo(110) with Ti-terminated TiN(111)", "coincidence interface of Mo(110) with TiN(001)", "coincidence interface of Mo(110) with bcc Ta(110)"], "about": "r²SCAN forms and saddles in the DFT code, from a learned potential's search, with the other methods as single points on those structures, scaled to their own lattices. They're at 0 K, with one defect in a small periodic cell. Each activation energy counts from the lowest state in its own cell, so an interface that binds the mover can have a higher one than the crystal and still carry more. H, B, C, N and O were made to travel only as interstitials. Guests weren't tried inside the liner or cap. This sort missed its lab check, of activation energies along wires' interfaces. Differences between liners or caps were off by 0.39 eV, or 128% of their measured size. Real liners and caps are often amorphous, and ours are crystals."}, {"for": ["coincidence interface of Mo(110) with two sheets of graphene"], "about": "r²SCAN+rVV10 forms and saddles in the DFT code, from a learned potential's search, with the other methods as single points on those structures, scaled to their own lattices. They're at 0 K, with one defect in a small periodic cell. Each activation energy counts from the lowest state in its own cell, so an interface that binds the mover can have a higher one than the crystal and still carry more. H, B, C, N and O were made to travel only as interstitials. Guests weren't tried inside the liner or cap. This sort missed its lab check, of activation energies along wires' interfaces. Differences between liners or caps were off by 0.39 eV, or 128% of their measured size. Real liners and caps are often amorphous, and ours are crystals."}], "members": [{"member": "coincidence interface of Mo(001) with TiN(001)", "r²SCAN": -3.34, "PBEsol": -2.79, "RPBE": -2.92}, {"member": "coincidence interface of Mo(110) with N-terminated TiN(111)", "note": "For Cl as an interstitial, or on a site beside an interstitial Mo atom, at the interface: the host can rebuild around it into a structure that is 0.40 eV lower in r²SCAN, at the relaxations' settings. That was set aside, so its forms here are only metastable, and a route through rebuilt ones might have a lower top.", "r²SCAN": -1.74, "PBEsol": -1.03, "RPBE": -1.43}, {"member": "coincidence interface of Mo(110) with N-terminated WC-type TaN(0001)", "r²SCAN": -1.52, "PBEsol": -1.01, "RPBE": -1.34}, {"member": "coincidence interface of Mo(110) with N-terminated wurtzite AlN(000-1)", "note": "For Cl in place of Mo, with one Mo vacancy, at the interface: in this narrow cell it can travel through its periodic image, by a closed row of displaced atoms or by leaving a part of itself behind, which is no lone defect's route. Such forms, and the hops whose proposed paths do so, were set aside. ", "r²SCAN": -2.86, "PBEsol": -2.47, "RPBE": -2.62}, {"member": "coincidence interface of Mo(110) with Ru(0001)", "r²SCAN": -1.38, "PBEsol": -1.18, "RPBE": -1.19}, {"member": "coincidence interface of Mo(110) with Si-terminated 3C-SiC(111)", "r²SCAN": -2.62, "PBEsol": -2.11, "RPBE": -2.25}, {"member": "coincidence interface of Mo(110) with Ta-terminated WC-type TaN(0001)", "r²SCAN": -0.66, "PBEsol": -0.4, "RPBE": -0.43}, {"member": "coincidence interface of Mo(110) with Ti-terminated TiN(111)", "r²SCAN": -1.62, "PBEsol": -1.34, "RPBE": -1.38}, {"member": "coincidence interface of Mo(110) with TiN(001)", "r²SCAN": -2.85, "PBEsol": -2.46, "RPBE": -2.69}, {"member": "coincidence interface of Mo(110) with bcc Ta(110)", "note": "For Cl in place of Mo, with one Mo vacancy, at the interface: the host can rebuild around it into a structure that is 1.32 eV lower in r²SCAN, at the relaxations' settings. That was set aside, so its forms here are only metastable, and a route through rebuilt ones might have a lower top. For Cl as an interstitial, or on a site beside an interstitial Mo atom, at the interface: the host can rebuild around it into a structure that is 1.66 eV lower in r²SCAN, at the relaxations' settings. That was set aside, so its forms here are only metastable, and a route through rebuilt ones might have a lower top. For Cl as an interstitial, or on a site beside an interstitial Mo atom, at the interface: it probably lies lower just beyond the searched zone, so it may not stay at the interface. One added Mo atom has entered the first layer of Ta, so this interface isn't quite sharp, and further mixing wasn't tried.", "r²SCAN": -1.85, "PBEsol": -1.65, "RPBE": -1.58}, {"member": "coincidence interface of Mo(110) with two sheets of graphene", "note": "For Cl on a site, at the interface: in RPBE+D4, the program warns that its dispersion energy in the cell without the defect may not compare with other structures'. For Cl on a site, at the interface: in RPBE+D4, the program warns that its dispersion energy at its lowest form may not compare with other structures'. For Cl in place of Mo, with one Mo vacancy, at the interface: in RPBE+D4, the program warns that its dispersion energy in the cell without the defect may not compare with other structures'. For Cl in place of Mo, with one Mo vacancy, at the interface: in RPBE+D4, the program warns that its dispersion energy at its lowest form may not compare with other structures'. For Cl in place of Mo, with one Mo vacancy, at the interface: in RPBE+D4, the program warns that its dispersion energy at its highest point along [-111] may not compare with other structures'.", "r²SCAN+rVV10": -3.57, "rev-vdW-DF2": -3.12, "RPBE+D4": -3.27}], "agreement": {"margin": 0.05, "all methods": {"on_each_member's_sign": {"agree": 11, "disagree": 0}, "on_each_pair's_order": {"agree": 39, "disagree": 3, "too_close_to_tell": 3}}, "PBEsol against r²SCAN": {"on_each_member's_sign": {"agree": 10, "disagree": 0}, "on_each_pair's_order": {"agree": 40, "disagree": 3, "too_close_to_tell": 2}, "mean_difference": 0.4, "mean_absolute_difference_as_percent_of_the_mean_size": 19.6, "mean_absolute_difference_in_changes_between_members_as_percent_of_their_mean_size": 20.3}, "RPBE against r²SCAN": {"on_each_member's_sign": {"agree": 10, "disagree": 0}, "on_each_pair's_order": {"agree": 42, "disagree": 0, "too_close_to_tell": 3}, "mean_difference": 0.261, "mean_absolute_difference_as_percent_of_the_mean_size": 12.8, "mean_absolute_difference_in_changes_between_members_as_percent_of_their_mean_size": 9.9}}}, {"quantity": "activation energy in the easiest direction less the perfect crystal's, in eV", "methods_and_checks": [{"for": ["coincidence interface of Mo(001) with TiN(001)", "coincidence interface of Mo(110) with N-terminated TiN(111)", "coincidence interface of Mo(110) with N-terminated WC-type TaN(0001)", "coincidence interface of Mo(110) with N-terminated wurtzite AlN(000-1)", "coincidence interface of Mo(110) with Ru(0001)", "coincidence interface of Mo(110) with Si-terminated 3C-SiC(111)", "coincidence interface of Mo(110) with Ta-terminated WC-type TaN(0001)", "coincidence interface of Mo(110) with Ti-terminated TiN(111)", "coincidence interface of Mo(110) with TiN(001)", "coincidence interface of Mo(110) with bcc Ta(110)"], "about": "r²SCAN forms and saddles in the DFT code, from a learned potential's search, with the other methods as single points on those structures, scaled to their own lattices. They're at 0 K, with one defect in a small periodic cell. Each activation energy counts from the lowest state in its own cell, so an interface that binds the mover can have a higher one than the crystal and still carry more. H, B, C, N and O were made to travel only as interstitials. Guests weren't tried inside the liner or cap. This sort missed its lab check, of activation energies along wires' interfaces. Differences between liners or caps were off by 0.39 eV, or 128% of their measured size. Real liners and caps are often amorphous, and ours are crystals."}, {"for": ["coincidence interface of Mo(110) with two sheets of graphene"], "about": "r²SCAN+rVV10 forms and saddles in the DFT code, from a learned potential's search, with the other methods as single points on those structures, scaled to their own lattices. They're at 0 K, with one defect in a small periodic cell. Each activation energy counts from the lowest state in its own cell, so an interface that binds the mover can have a higher one than the crystal and still carry more. H, B, C, N and O were made to travel only as interstitials. Guests weren't tried inside the liner or cap. This sort missed its lab check, of activation energies along wires' interfaces. Differences between liners or caps were off by 0.39 eV, or 128% of their measured size. Real liners and caps are often amorphous, and ours are crystals."}], "members": [{"member": "coincidence interface of Mo(001) with TiN(001)", "r²SCAN": -0.49, "PBEsol": -0.66, "RPBE": -0.72}, {"member": "coincidence interface of Mo(110) with N-terminated TiN(111)", "note": "For Cl as an interstitial, or on a site beside an interstitial Mo atom, at the interface: the host can rebuild around it into a structure that is 0.40 eV lower in r²SCAN, at the relaxations' settings. That was set aside, so its forms here are only metastable, and a route through rebuilt ones might have a lower top.", "r²SCAN": 0.12, "PBEsol": -0.05, "RPBE": 0.0}, {"member": "coincidence interface of Mo(110) with N-terminated WC-type TaN(0001)", "r²SCAN": -0.23, "PBEsol": -0.38, "RPBE": -0.46}, {"member": "coincidence interface of Mo(110) with N-terminated wurtzite AlN(000-1)", "note": "For Cl in place of Mo, with one Mo vacancy, at the interface: in this narrow cell it can travel through its periodic image, by a closed row of displaced atoms or by leaving a part of itself behind, which is no lone defect's route. Such forms, and the hops whose proposed paths do so, were set aside. ", "r²SCAN": -1.09, "PBEsol": -0.72, "RPBE": -1.14}, {"member": "coincidence interface of Mo(110) with Ru(0001)", "r²SCAN": -0.12, "PBEsol": -0.13, "RPBE": -0.06}, {"member": "coincidence interface of Mo(110) with Si-terminated 3C-SiC(111)", "r²SCAN": -0.63, "PBEsol": -0.92, "RPBE": -0.72}, {"member": "coincidence interface of Mo(110) with Ta-terminated WC-type TaN(0001)", "r²SCAN": -0.01, "PBEsol": -0.2, "RPBE": -0.18}, {"member": "coincidence interface of Mo(110) with Ti-terminated TiN(111)", "r²SCAN": -0.43, "PBEsol": -0.61, "RPBE": -0.43}, {"member": "coincidence interface of Mo(110) with TiN(001)", "r²SCAN": -1.49, "PBEsol": -1.69, "RPBE": -1.37}, {"member": "coincidence interface of Mo(110) with bcc Ta(110)", "note": "For Cl in place of Mo, with one Mo vacancy, at the interface: the host can rebuild around it into a structure that is 1.32 eV lower in r²SCAN, at the relaxations' settings. That was set aside, so its forms here are only metastable, and a route through rebuilt ones might have a lower top. For Cl as an interstitial, or on a site beside an interstitial Mo atom, at the interface: the host can rebuild around it into a structure that is 1.66 eV lower in r²SCAN, at the relaxations' settings. That was set aside, so its forms here are only metastable, and a route through rebuilt ones might have a lower top. For Cl as an interstitial, or on a site beside an interstitial Mo atom, at the interface: it probably lies lower just beyond the searched zone, so it may not stay at the interface. One added Mo atom has entered the first layer of Ta, so this interface isn't quite sharp, and further mixing wasn't tried.", "r²SCAN": 0.67, "PBEsol": 0.62, "RPBE": 0.69}, {"member": "coincidence interface of Mo(110) with two sheets of graphene", "note": "For Cl on a site, at the interface: in RPBE+D4, the program warns that its dispersion energy in the cell without the defect may not compare with other structures'. For Cl on a site, at the interface: in RPBE+D4, the program warns that its dispersion energy at its lowest form may not compare with other structures'. For Cl in place of Mo, with one Mo vacancy, at the interface: in RPBE+D4, the program warns that its dispersion energy in the cell without the defect may not compare with other structures'. For Cl in place of Mo, with one Mo vacancy, at the interface: in RPBE+D4, the program warns that its dispersion energy at its lowest form may not compare with other structures'. For Cl in place of Mo, with one Mo vacancy, at the interface: in RPBE+D4, the program warns that its dispersion energy at its highest point along [-111] may not compare with other structures'.", "r²SCAN+rVV10": -0.52, "rev-vdW-DF2": -0.68, "RPBE+D4": -0.31}], "agreement": {"margin": 0.05, "all methods": {"on_each_member's_sign": {"agree": 9, "disagree": 0, "too_close_to_tell": 2}, "on_each_pair's_order": {"agree": 40, "disagree": 2, "too_close_to_tell": 3}}, "PBEsol against r²SCAN": {"on_each_member's_sign": {"agree": 8, "disagree": 0, "too_close_to_tell": 2}, "on_each_pair's_order": {"agree": 42, "disagree": 2, "too_close_to_tell": 1}, "mean_difference": -0.104, "mean_absolute_difference_as_percent_of_the_mean_size": 33.7, "mean_absolute_difference_in_changes_between_members_as_percent_of_their_mean_size": 24.9}, "RPBE against r²SCAN": {"on_each_member's_sign": {"agree": 8, "disagree": 0, "too_close_to_tell": 2}, "on_each_pair's_order": {"agree": 42, "disagree": 1, "too_close_to_tell": 2}, "mean_difference": -0.069, "mean_absolute_difference_as_percent_of_the_mean_size": 20.6, "mean_absolute_difference_in_changes_between_members_as_percent_of_their_mean_size": 20.2}}}, {"quantity": "activation energy of that mover's dilute flux in the easiest direction less the perfect crystal's, in eV (with the segregation energy counted)", "methods_and_checks": [{"for": ["coincidence interface of Mo(001) with TiN(001)", "coincidence interface of Mo(110) with N-terminated TiN(111)", "coincidence interface of Mo(110) with N-terminated WC-type TaN(0001)", "coincidence interface of Mo(110) with N-terminated wurtzite AlN(000-1)", "coincidence interface of Mo(110) with Ru(0001)", "coincidence interface of Mo(110) with Si-terminated 3C-SiC(111)", "coincidence interface of Mo(110) with Ta-terminated WC-type TaN(0001)", "coincidence interface of Mo(110) with Ti-terminated TiN(111)", "coincidence interface of Mo(110) with TiN(001)", "coincidence interface of Mo(110) with bcc Ta(110)"], "about": "r²SCAN forms and saddles in the DFT code, from a learned potential's search, with the other methods as single points on those structures, scaled to their own lattices. They're at 0 K, with one defect in a small periodic cell. Each activation energy counts from the lowest state in its own cell, so an interface that binds the mover can have a higher one than the crystal and still carry more. H, B, C, N and O were made to travel only as interstitials. Guests weren't tried inside the liner or cap. This sort missed its lab check, of activation energies along wires' interfaces. Differences between liners or caps were off by 0.39 eV, or 128% of their measured size. Real liners and caps are often amorphous, and ours are crystals."}, {"for": ["coincidence interface of Mo(110) with two sheets of graphene"], "about": "r²SCAN+rVV10 forms and saddles in the DFT code, from a learned potential's search, with the other methods as single points on those structures, scaled to their own lattices. They're at 0 K, with one defect in a small periodic cell. Each activation energy counts from the lowest state in its own cell, so an interface that binds the mover can have a higher one than the crystal and still carry more. H, B, C, N and O were made to travel only as interstitials. Guests weren't tried inside the liner or cap. This sort missed its lab check, of activation energies along wires' interfaces. Differences between liners or caps were off by 0.39 eV, or 128% of their measured size. Real liners and caps are often amorphous, and ours are crystals."}], "members": [{"member": "coincidence interface of Mo(001) with TiN(001)", "r²SCAN": -3.83, "PBEsol": -3.45, "RPBE": -3.63}, {"member": "coincidence interface of Mo(110) with N-terminated TiN(111)", "note": "For Cl as an interstitial, or on a site beside an interstitial Mo atom, at the interface: the host can rebuild around it into a structure that is 0.40 eV lower in r²SCAN, at the relaxations' settings. That was set aside, so its forms here are only metastable, and a route through rebuilt ones might have a lower top.", "r²SCAN": -1.63, "PBEsol": -1.08, "RPBE": -1.43}, {"member": "coincidence interface of Mo(110) with N-terminated WC-type TaN(0001)", "r²SCAN": -1.75, "PBEsol": -1.38, "RPBE": -1.79}, {"member": "coincidence interface of Mo(110) with N-terminated wurtzite AlN(000-1)", "note": "For Cl in place of Mo, with one Mo vacancy, at the interface: in this narrow cell it can travel through its periodic image, by a closed row of displaced atoms or by leaving a part of itself behind, which is no lone defect's route. Such forms, and the hops whose proposed paths do so, were set aside. ", "r²SCAN": -3.95, "PBEsol": -3.19, "RPBE": -3.75}, {"member": "coincidence interface of Mo(110) with Ru(0001)", "r²SCAN": -1.5, "PBEsol": -1.31, "RPBE": -1.25}, {"member": "coincidence interface of Mo(110) with Si-terminated 3C-SiC(111)", "r²SCAN": -3.25, "PBEsol": -3.03, "RPBE": -2.97}, {"member": "coincidence interface of Mo(110) with Ta-terminated WC-type TaN(0001)", "r²SCAN": -0.68, "PBEsol": -0.6, "RPBE": -0.61}, {"member": "coincidence interface of Mo(110) with Ti-terminated TiN(111)", "r²SCAN": -2.06, "PBEsol": -1.95, "RPBE": -1.81}, {"member": "coincidence interface of Mo(110) with TiN(001)", "r²SCAN": -4.34, "PBEsol": -4.15, "RPBE": -4.06}, {"member": "coincidence interface of Mo(110) with bcc Ta(110)", "note": "For Cl in place of Mo, with one Mo vacancy, at the interface: the host can rebuild around it into a structure that is 1.32 eV lower in r²SCAN, at the relaxations' settings. That was set aside, so its forms here are only metastable, and a route through rebuilt ones might have a lower top. For Cl as an interstitial, or on a site beside an interstitial Mo atom, at the interface: the host can rebuild around it into a structure that is 1.66 eV lower in r²SCAN, at the relaxations' settings. That was set aside, so its forms here are only metastable, and a route through rebuilt ones might have a lower top. For Cl as an interstitial, or on a site beside an interstitial Mo atom, at the interface: it probably lies lower just beyond the searched zone, so it may not stay at the interface. One added Mo atom has entered the first layer of Ta, so this interface isn't quite sharp, and further mixing wasn't tried.", "r²SCAN": -1.17, "PBEsol": -1.03, "RPBE": -0.89}, {"member": "coincidence interface of Mo(110) with two sheets of graphene", "note": "For Cl on a site, at the interface: in RPBE+D4, the program warns that its dispersion energy in the cell without the defect may not compare with other structures'. For Cl on a site, at the interface: in RPBE+D4, the program warns that its dispersion energy at its lowest form may not compare with other structures'. For Cl in place of Mo, with one Mo vacancy, at the interface: in RPBE+D4, the program warns that its dispersion energy in the cell without the defect may not compare with other structures'. For Cl in place of Mo, with one Mo vacancy, at the interface: in RPBE+D4, the program warns that its dispersion energy at its lowest form may not compare with other structures'. For Cl in place of Mo, with one Mo vacancy, at the interface: in RPBE+D4, the program warns that its dispersion energy at its highest point along [-111] may not compare with other structures'.", "r²SCAN+rVV10": -4.08, "rev-vdW-DF2": -3.8, "RPBE+D4": -3.59}], "agreement": {"margin": 0.05, "all methods": {"on_each_member's_sign": {"agree": 11, "disagree": 0}, "on_each_pair's_order": {"agree": 41, "disagree": 2, "too_close_to_tell": 2}}, "PBEsol against r²SCAN": {"on_each_member's_sign": {"agree": 10, "disagree": 0}, "on_each_pair's_order": {"agree": 42, "disagree": 2, "too_close_to_tell": 1}, "mean_difference": 0.299, "mean_absolute_difference_as_percent_of_the_mean_size": 12.4, "mean_absolute_difference_in_changes_between_members_as_percent_of_their_mean_size": 15.8}, "RPBE against r²SCAN": {"on_each_member's_sign": {"agree": 10, "disagree": 0}, "on_each_pair's_order": {"agree": 44, "disagree": 0, "too_close_to_tell": 1}, "mean_difference": 0.197, "mean_absolute_difference_as_percent_of_the_mean_size": 8.5, "mean_absolute_difference_in_changes_between_members_as_percent_of_their_mean_size": 7.2}}}]}